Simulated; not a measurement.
{"film": "amorphous In–Ga–Zn oxide (In:Ga:Zn = 1:4:1)", "defect": "an added H₂ molecule", "series": "H₂ molecules in amorphous In–Ga–Zn oxide (In:Ga:Zn = 1:4:1), from site to site", "method": "Plane-wave PAW DFT in our DFT code, at the one k-point (¼, ¼, ¼) and at the film's own fixed lattice. r²SCAN found the structures, with the middle of a smooth cutoff at 330 eV in the searches and then at 540 eV. HSE06, DD-PBE0 and HISS are single points at those structures, at 510 eV. DD-PBE0 has 1/ε∞ = 0.294 of exact exchange, by the film's calculated ε∞, and HISS is a double range-separated hybrid. An even number of electrons was relaxed without spin, and then tested for a lower magnetic state in r²SCAN, but in the hybrids only at saddles with a narrow gap. \"HSE06, relaxed\" is no single point, but has each structure converged again in HSE06. At each charge DFT relaxed starting structures about the site, and for a full shell that stayed there a learned potential proposed more. The lowest form at the site was taken, which needn't be the lowest in the cell. Where hops were searched, it then settled, step by step, into any lower minimum that it reaches with its electrons kept, either over less than 0.2 eV or, if that minimum is no hop away, by a way no higher than its lowest hop. Values are for the settled form unless they say otherwise. Only intact H₂ was searched, and a split pair may lie lower. Its turning is treated as a harmonic vibration, which is crude in a wide void. A hop moves an O or H by over 1.5 Å to another site, or changes what an H is bonded to. It keeps any trapped electrons at every minimum and saddle on its way, and in r²SCAN has a barrier back of at least 0.15 eV. Its barrier is r²SCAN's highest saddle over the start, with no zero-point energy or correction for images. Where it has several, those within 0.1 eV of that one were tested too, and some lower ones, as where its prefactor is large. Its rate adds the waiting time over any of them that lengthens the wait by a quarter or more in some method. An untested one may still be the slowest. A rate is along that one way, and counts no time in any minimum but the start. A hop's end may fall further. A single hop may be undone, so these aren't the activation energies of diffusion. Climbing-image nudged elastic bands (NEBs) ran towards the likeliest neighbouring minima. A saddle was sought at each hump, and any that converged was relaxed down both sides, until saddles, or NEBs with no hump, joined the two ends, or a few rounds had run. The lowest hops found are given, with each sort of end in turn. Rates are from harmonic transition-state theory with quantum modes and no thermal expansion, times Skodje and Truhlar's tunnelling factor for a parabolic barrier. A prefactor is one saddle's rate divided by exp(−barrier/kT), so it includes the zero-point energy, which the barrier leaves out. Every method's rate has r²SCAN's prefactor, in which any other mode within 15 cm⁻¹ of zero counts as 15. The modes are the whole cell's, at the lower cutoff. Structures and charges are r²SCAN's. In, Ga and Zn count as bonded to O within 2.65, 2.35 and 2.5 Å, and to H within 2.45, 2.2 and 2.25. A bond to O is broken or made if it passes that by 0.15 Å on both sides. Coordinates are in Å from the O, the vacant site, the H or the middle of two H.", "film's_making": "The film is modelled by 8 cubic, periodic and stoichiometric cells of 174 atoms, with no surface and no hydrogen of their own. A learned potential cooled each from a melt, at 10 K/ps from 1,900 to 700 K, at no pressure. r²SCAN relaxed the cells to zero pressure, though a cube keeps a shear stress of about 1 GPa, and aged them: it put a vacancy (neutral, and +2) or a proton at each O, or a hydride beside each metal atom, relaxed, undid that and relaxed again, and kept any form that was over 0.04 eV lower with no O–O or metal–metal bond. A wider search can still find lower ones. A sputtered or ALD film isn't made so, and its structure may differ.", "known_errors": "At 34 sites r²SCAN's search was repeated with twice the effort and another seed. Of their 50 lowest barriers, 37 stayed within 0.05 eV. The rest moved by a median of 24%, and three several-fold, mostly as the defect began in another form. At the full cutoff and with opposite finite differences, 12 hops' r²SCAN prefactors moved by 0.08 of a decade (root mean square; 20%), but the harmonic approximation itself wasn't tested. Converged again in cells eight times as large, in r²SCAN at the lower cutoff, 61 barriers moved by 0.10 eV (root mean square; 12% of their mean), and most where the defect rearranges the film widely. Nine more had saddles whose filled level lay over r²SCAN's conduction edge or within 0.3 eV of it, and at least four of those ionised. Even with their electrons kept at the defect, the nine fell by 25% on average (17% in HSE06 at those structures), and two by over 75%. At the same structures, 31 r²SCAN barriers differed in VASP by 0.05 eV (root mean square; 6%). Against the RPA at the same structures, 36 barriers of defects with H were on average 12% lower in r²SCAN, and 7 to 8% in HSE06 and DD-PBE0, while HISS's scattered by 12%. For 24 of bare vacancies, the root mean square difference was 5% in HSE06 and DD-PBE0, 10% in r²SCAN and 14% in HISS.", "lab_check": "We found no measured barrier or rate that is known to be this defect's, so these values are unchecked. Models of films' anneals and transistors' drift that were built on like calculations have missed their tests against measurements.", "cell": {"atoms": "In12 Ga48 Zn12 O102", "side_Å": 12.95, "film's_density_g/cm³": 5.53}, "site": "cell 3, site 74, an O that was chosen beside its cell's widest void", "charges": [{"charge": "0", "start": {"hydrogen_is": "H₂", "hydrogen": [{"nearest_O_Å": 2.439, "other_H_Å": 0.746, "Bader_charge_e": -0.04}, {"nearest_O_Å": 2.295, "other_H_Å": 0.746, "Bader_charge_e": 0.02}]}, "search": "33 relaxations at neighbouring places, 32 NEBs and 26 saddles", "hops": [{"hop": "H₂ moves to another place", "saddles_on_the_way": 1, "H_moves_Å": [4.13, 4.24], "film's_change": {"furthest_move": "O by 0.34 Å"}, "saddle": {"its_unstable_mode_moves_most": "H", "hydrogen": [{"nearest_O_Å": 2.066, "other_H_Å": 0.747, "Bader_charge_e": -0.08}, {"nearest_O_Å": 1.847, "other_H_Å": 0.747, "Bader_charge_e": 0.04}], "atoms_within_3.5_Å_of_the_moving_H_xyz": "H 0.00 0.00 0.00; H 0.15 0.35 0.64; O 0.71 -1.77 -0.80; Ga 1.47 -0.33 -1.69; Ga -0.97 -2.10 0.51; O -2.29 -0.83 -0.10; O 0.77 1.38 -1.93; O -0.26 1.64 1.90; In -1.76 2.13 0.51; Zn -1.24 0.25 2.91; O 0.50 -2.81 1.49; Ga 1.51 2.11 1.93; O -1.78 -1.55 2.25; O 3.18 -0.04 -1.11; Ga -2.89 -0.15 -1.73; Ga 1.82 -2.85 0.23; O -2.64 1.75 -1.30; O -1.56 -0.49 -3.03; O 2.84 0.84 1.84", "imaginary_wavenumber_cm⁻¹": 261}, "end": {"hydrogen_is": "H₂", "hydrogen": [{"nearest_O_Å": 1.909, "its_metals": "In at 2.32 Å (5 O)", "other_H_Å": 0.749, "Bader_charge_e": 0.02}, {"nearest_O_Å": 2.101, "its_metals": "In at 2.26 Å (5 O)", "other_H_Å": 0.749, "Bader_charge_e": -0.03}]}, "end_over_the_start_eV": {"r²SCAN": 0.76, "HSE06": 0.71, "DD-PBE0": 0.69, "HISS": 0.66, "HSE06, relaxed": 0.71}, "barrier_eV": {"r²SCAN": 1.01, "HSE06": 0.98, "DD-PBE0": 0.98, "HISS": 0.98, "HSE06, relaxed": 0.98}, "barrier's_range_across_methods": {"eV": 0.03, "percent_of_their_mean": 3}, "zero-point_change_eV": 0.02, "rates": {"100 °C": {"prefactor_THz": 3.7, "log10_of_the_rate_per_second": {"r²SCAN": -1.1, "HSE06": -0.6, "DD-PBE0": -0.7, "HISS": -0.7, "HSE06, relaxed": -0.7}, "range_in_decades": 0.4, "H's_rate_over_D's": 1.2}, "250 °C": {"prefactor_THz": 4.3, "log10_of_the_rate_per_second": {"r²SCAN": 2.9, "HSE06": 3.2, "DD-PBE0": 3.2, "HISS": 3.2, "HSE06, relaxed": 3.2}, "range_in_decades": 0.3, "H's_rate_over_D's": 1.3}, "400 °C": {"prefactor_THz": 4.5, "log10_of_the_rate_per_second": {"r²SCAN": 5.1, "HSE06": 5.3, "DD-PBE0": 5.3, "HISS": 5.3, "HSE06, relaxed": 5.3}, "range_in_decades": 0.2, "H's_rate_over_D's": 1.3}}}, {"hop": "from H₂ to one H on metal and a hydroxyl", "saddles_on_the_way": 1, "H_moves_Å": [0.67, 2.34], "film's_change": {"furthest_move": "Zn by 0.80 Å", "move_over_0.5_Å": "1 Zn", "bonds_broken": "1 Zn–O"}, "saddle": {"its_unstable_mode_moves_most": "H", "hydrogen": [{"nearest_O_Å": 2.217, "its_metals": "Zn at 1.73 Å (4 O)", "other_H_Å": 1.098, "Bader_charge_e": -0.43}, {"nearest_O_Å": 1.153, "next_O_Å": 2.63, "between_those_O_Å": 3.4, "nearest_O's_metals": "Ga at 1.86 Å (4 O), In at 2.19 Å (5 O), In at 2.48 Å (6 O)", "other_H_Å": 1.098, "Bader_charge_e": 0.45}], "atoms_within_3.5_Å_of_the_moving_H_xyz": "H 0.00 0.00 0.00; H 0.49 0.49 -0.85; O -0.37 -0.83 0.70; Zn -0.81 1.52 -1.36; In 0.68 -1.98 -0.83; Ga 0.13 -0.46 2.46; O -0.65 2.53 0.28; O -1.87 -0.11 -1.99; In -2.66 -1.16 -0.20; O 2.61 -1.29 -0.32; O -2.81 0.67 0.91; Ga -1.74 1.99 1.63; O -0.50 1.25 2.83; O 2.71 1.53 0.67; O 0.39 -1.56 -2.79; Ga 3.08 -0.19 1.09; In 1.24 2.86 1.08; O 1.95 -0.34 2.67; O -1.49 -2.85 -0.97", "imaginary_wavenumber_cm⁻¹": 567}, "end": {"hydrogen_is": "one H on metal and a hydroxyl", "hydrogen": [{"nearest_O_Å": 2.622, "its_metals": "Zn at 1.67 Å (3 O), In at 1.98 Å (5 O)", "other_H_Å": 2.105, "Bader_charge_e": -0.45}, {"nearest_O_Å": 0.988, "next_O_Å": 1.88, "between_those_O_Å": 2.84, "nearest_O's_metals": "Ga at 1.88 Å (4 O), In at 2.27 Å (5 O), In at 2.61 Å (6 O)", "other_H_Å": 2.105, "Bader_charge_e": 0.59}]}, "end_over_the_start_eV": {"r²SCAN": 0.81, "HSE06": 0.82, "DD-PBE0": 0.86, "HISS": 1.0, "HSE06, relaxed": 0.82}, "barrier_eV": {"r²SCAN": 1.05, "HSE06": 1.08, "DD-PBE0": 1.12, "HISS": 1.27, "HSE06, relaxed": 1.08}, "barrier's_range_across_methods": {"eV": 0.21, "percent_of_their_mean": 19}, "zero-point_change_eV": -0.04, "rates": {"100 °C": {"prefactor_THz": 18.0, "log10_of_the_rate_per_second": {"r²SCAN": -1.0, "HSE06": -1.4, "DD-PBE0": -1.9, "HISS": -3.9, "HSE06, relaxed": -1.3}, "range_in_decades": 2.9, "H's_rate_over_D's": 2.3}, "250 °C": {"prefactor_THz": 9.6, "log10_of_the_rate_per_second": {"r²SCAN": 2.8, "HSE06": 2.5, "DD-PBE0": 2.1, "HISS": 0.8, "HSE06, relaxed": 2.6}, "range_in_decades": 2.1, "H's_rate_over_D's": 2.1}, "400 °C": {"prefactor_THz": 6.4, "log10_of_the_rate_per_second": {"r²SCAN": 4.9, "HSE06": 4.7, "DD-PBE0": 4.4, "HISS": 3.3, "HSE06, relaxed": 4.7}, "range_in_decades": 1.6, "H's_rate_over_D's": 2.0}}}, {"hop": "from H₂ to one H on metal and a hydroxyl", "saddles_on_the_way": 2, "H_moves_Å": [1.74, 0.91], "film's_change": {"furthest_move": "Zn by 1.25 Å", "move_over_0.5_Å": "1 Zn", "bonds_broken": "1 In–O and 2 Zn–O", "bonds_made": "1 Zn–O"}, "saddle": {"its_unstable_mode_moves_most": "H", "hydrogen": [{"nearest_O_Å": 1.229, "next_O_Å": 2.92, "between_those_O_Å": 3.41, "nearest_O's_metals": "Ga at 1.84 Å (4 O), In at 2.07 Å (5 O)", "other_H_Å": 0.987, "Bader_charge_e": 0.4}, {"nearest_O_Å": 2.207, "its_metals": "Zn at 1.78 Å (3 O)", "other_H_Å": 0.987, "Bader_charge_e": -0.39}], "atoms_within_3.5_Å_of_the_moving_H_xyz": "H 0.00 0.00 0.00; H 0.09 -0.81 0.56; O -0.12 1.11 -0.51; Zn -1.45 -0.28 1.28; Ga 1.40 1.98 0.06; Ga -1.22 -2.28 -1.22; In -1.95 1.76 -1.24; O 0.42 -1.74 -2.30; O 2.81 0.81 0.07; O -0.81 0.69 2.78; O -2.21 -1.96 0.48; O -2.43 -0.87 -1.80; O -3.06 0.74 0.35; O 0.17 -3.25 -0.30", "imaginary_wavenumber_cm⁻¹": 765}, "end": {"hydrogen_is": "one H on metal and a hydroxyl", "hydrogen": [{"nearest_O_Å": 0.991, "next_O_Å": 2.79, "between_those_O_Å": 3.33, "nearest_O's_metals": "Ga at 1.88 Å (4 O), In at 2.13 Å (5 O)", "other_H_Å": 1.529, "Bader_charge_e": 0.57}, {"nearest_O_Å": 2.46, "its_metals": "Zn at 1.57 Å (3 O)", "other_H_Å": 1.529, "Bader_charge_e": -0.41}]}, "end_over_the_start_eV": {"r²SCAN": 0.85, "HSE06": 0.82, "DD-PBE0": 0.83, "HISS": 0.9, "HSE06, relaxed": 0.81}, "barrier_eV": {"r²SCAN": 1.15, "HSE06": 1.16, "DD-PBE0": 1.18, "HISS": 1.29, "HSE06, relaxed": 1.15}, "barrier's_range_across_methods": {"eV": 0.14, "percent_of_their_mean": 12}, "zero-point_change_eV": -0.04, "other_saddles_that_slow_it": [{"over_r²SCAN's_highest_eV": {"r²SCAN": -0.12, "HSE06": -0.16, "DD-PBE0": -0.17, "HISS": -0.17}, "imaginary_wavenumber_cm⁻¹": 50, "zero-point_change_eV": 0.06, "prefactor_THz": {"100 °C": 2.0, "250 °C": 2.6, "400 °C": 2.7}}], "rates": {"100 °C": {"prefactor_THz": 110.0, "log10_of_the_rate_per_second": {"r²SCAN": -1.8, "HSE06": -1.7, "DD-PBE0": -2.0, "HISS": -3.4, "HSE06, relaxed": -1.7}, "range_in_decades": 1.8, "H's_rate_over_D's": 1.6}, "250 °C": {"prefactor_THz": 56.0, "log10_of_the_rate_per_second": {"r²SCAN": 2.3, "HSE06": 2.4, "DD-PBE0": 2.2, "HISS": 1.2, "HSE06, relaxed": 2.4}, "range_in_decades": 1.3, "H's_rate_over_D's": 1.5}, "400 °C": {"prefactor_THz": 37.0, "log10_of_the_rate_per_second": {"r²SCAN": 4.5, "HSE06": 4.6, "DD-PBE0": 4.5, "HISS": 3.7, "HSE06, relaxed": 4.7}, "range_in_decades": 1.0, "H's_rate_over_D's": 1.4}}, "notes": ["Its rates, and H's over D's (in r²SCAN), count the other saddle given too, while the barrier and the prefactor beside them are those of r²SCAN's highest alone. A height over it is from single points at both saddles, as the search left them, with spin tested only at a narrow gap. Relaxed HSE06 takes HSE06's."]}]}], "note_on_the_runs": "A run of rough relaxations has up to four, with the time of all and the steps of the longest.", "run_times": ["rough r²SCAN relaxations of a search, in our DFT code, 9 runs (176 atoms): 435 to 2,678 s each on 4 vCPUs (AMD EPYC, Intel Xeon).", "rough r²SCAN bands, with their saddles and descents, in our DFT code, 18 runs (176 atoms): 518 to 2,468 s each on 8 vCPUs (AMD EPYC, Intel Xeon).", "rough r²SCAN bands, with their saddles and descents, in our DFT code, 14 runs (176 atoms): 204 to 4,983 s each on 4 vCPUs (AMD EPYC, Intel Xeon).", "r²SCAN saddle search and single point, in our DFT code, 3 runs (176 atoms): 192 to 200 s each on 8 vCPUs (AMD EPYC).", "single points in HSE06, DD-PBE0, HISS, with the search for lower states, in our DFT code, 6 runs (176 atoms): 45 to 71 s each on one H100.", "HSE06 saddle search and single point, in our DFT code, 3 runs (176 atoms): 27 to 38 s each on one H100.", "r²SCAN relaxation and single point, in our DFT code, 3 runs (176 atoms): 156 to 178 s each on 8 vCPUs (AMD EPYC).", "HSE06 relaxation and single point, in our DFT code, 3 runs (176 atoms): 24 to 27 s each on one H100.", "the whole cell's rough r²SCAN force constants, by finite differences, in our DFT code, 5 runs (176 atoms): 201 to 252 s each on one H100.", "single points in r²SCAN, HSE06, DD-PBE0, HISS, with the search for lower states, in our DFT code, 2 runs (176 atoms): 41 to 44 s each on one H100."]}